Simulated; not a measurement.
{"formula": "ZnSnTeO6", "space_group": "P321", "property": "effective masses", "method": {"name": "r²SCAN without spin–orbit coupling or phonons, as the bare bands' conductivity masses, averaged over each edge's carriers at 300 K", "program": "The DFT code and BoltzTraP2 26.3.1", "known_error": "We have no test on bands as narrow as its holes', whose masses depend strongly on the functional, and whose real carriers often hop as small polarons, while in our tests the electrons' masses of 12 semiconductors were 8% off HSE06's."}, "notes": ["A carrier's mass is the harmonic mean over directions.", "The distance to the next band is the least at one k-point, among the states within 0.1 eV of the edge.", "The remaining notes are on the crystal's structure and ground state.", "The gap of an oxide of Zn, Cd, In or tetravalent Sn in r²SCAN is often half the real one."], "values": {"electron_mass_mₑ": 0.27, "electron_masses_by_direction_mₑ": {"in the ab plane": 0.26, "along c": 0.3}, "electron_density_of_states_mass_mₑ": 0.27, "effective_density_of_conduction_states_at_300_K_per_cm3": 3.5e+18, "conduction_bottom_at": "Γ", "distance_to_the_next_conduction_band_eV": 2.45, "hole_mass_mₑ": 5.3, "hole_masses_by_direction_mₑ": {"in the ab plane": 8.5, "along c": 3.0}, "hole_density_of_states_mass_mₑ": 7.3, "effective_density_of_valence_states_at_300_K_per_cm3": 5e+20, "valence_top_at": "Γ", "distance_to_the_next_valence_band_eV": 0.0}, "structure": {"cell": {"a": 8.767, "c": 4.685}, "sites": [["Zn", "3e", 0.3701, 0, 0], ["Sn", "3f", 0.6986, 0, 0.5], ["Te", "1a", 0, 0, 0], ["Te", "2d", "1/3", "2/3", 0.4872], ["O", "6g", 0.0935, 0.2097, 0.2259], ["O", "6g", 0.1225, 0.5852, 0.2623], ["O", "6g", 0.2217, 0.4543, 0.7167]], "relaxed_in": "r²SCAN", "starting_structure": "a guess, made by putting other elements into another crystal's structure, and relaxing or resizing it with learned potentials"}, "ground_state": {"method": "r²SCAN", "program": "dft", "energy_above_hull_meV_per_atom": 0, "magnetic_order": "none"}, "run_times": {"this_property": ["r²SCAN single point with band energies, 6 runs (27 atoms, 36 k-points): from 15 s (bands at 41 k-points) to 85 s (bands at 320 k-points) on 16 vCPUs (AMD EPYC), summing to 5.0 min.", "BoltzTraP2, band interpolation and Boltzmann transport (27 atoms, 11 bands, 360 irreducible k-points): 22 s on 4 vCPUs (AMD EPYC).", "Together these used 81 vCPU-minutes."]}}